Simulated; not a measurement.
{"title": "Na dissolved in ordered TiAlN₂", "series": ["Guests in ordered TiAlN₂, between the sites", "Guests in ordered TiAlN₂, on the Al site", "Guests in ordered TiAlN₂, on the Ti site", "Na in conducting nitrides, between the sites", "Na in conducting nitrides, on a metal's site"], "method": "Plane-wave PAW DFT in our DFT code, in a neutral periodic cell of the ideal crystal, of fixed size, at 0 K, with no zero-point energy or spin–orbit coupling. The learned potential PET-OMat-S 1.0 proposed starting structures, and gives none of the values. r²SCAN relaxed them with quicker settings: a 2×2×2 k-mesh, a smearing of 0.2 eV, coarser grids, larger cores for a host's late metals, and plane waves that fade out around 390 eV. r²SCAN's energies are single points at those structures, on a 6×6×6 mesh (interpolated from a coarser one) with that cutoff at 510 eV and a search for lower electronic and magnetic states, and are extrapolated from a smearing of 0.1 eV to none. PBEsol, RPBE and optB86b-vdW gave single points on the coarse mesh, with spin only where r²SCAN has moments and with those structures stretched to each one's own lattice, and take r²SCAN's correction for the mesh.", "definitions": "A solution energy is that of putting one guest atom in the crystal, and is positive where that costs energy. The guest comes from body-centred cubic Na. A removed host atom joins its own pure element (hexagonal close-packed Ti; face-centred cubic Al; N₂ gas), so energies for different sites aren't for one equilibrium. A relaxation volume is by how much the defect would swell the crystal at a fixed shape (which the bulk modulus also assumes), from the cell's pressure. The strain energy is roughly what that swelling would take off the solution energy, and hasn't been taken off.", "known_errors": "These solution energies haven't been checked against measurements. In tests, a final mesh 1.6 times as dense moved 9 solution energies by 0.03 eV on average (0.9% of their size, and 0.06 eV at most). Cells of twice the size moved 15 solution energies by 0.05 eV on average (1.4% of their size, and 0.19 eV at most). VASP in our DFT code's place moved 9 solution energies by 0.01 eV on average (0.3% of their size, and 0.03 eV at most).", "doubts": ["Some of these results are doubtful; see the notes after them."], "host": {"name": "ordered TiAlN₂", "structure": "rock salt with its two metals in the γ-LiFeO₂ order, as a model of the random alloy", "space_group": "I4_1/amd (141)", "r²SCAN lattice constants, Å": [4.155, 4.155, 8.316], "r²SCAN bulk modulus, GPa": 278, "supercell": "128 sites, at least 11.75 Å from their images", "formation energy, eV per atom": {"r²SCAN": -1.56, "PBEsol": -1.51, "RPBE": -1.14, "optB86b-vdW": -1.54}, "r²SCAN mean Bader charges, e": {"Ti": 1.85, "Al": 2.54, "N": -2.19}}, "sites": {"on the Ti site": {"solution energy, eV": {"against pure Ti": {"r²SCAN": 2.57, "PBEsol": 3.15, "RPBE": 2.72, "optB86b-vdW": 2.87}}, "agreement": "r²SCAN, PBEsol, RPBE and optB86b-vdW put it from 2.57 to 3.15 eV, a spread of 23% of r²SCAN's value.", "in r²SCAN": {"guest's nearest atoms' distances, Å": {"N": [2.18, 2.18, 2.18, 2.18, 2.25, 2.25]}, "guest's Bader charge, e": 0.81, "guest's Bader volume, Å³": 5.6, "guest's moment, μB": 0.0, "relaxation volume, Å³": 2.6, "those distances in the perfect crystal, Å": {"N": [2.08, 2.08, 2.08, 2.08, 2.18, 2.18]}, "guest's distance from the site, Å": 0.0, "largest move of a host atom, Å": 0.11, "strain energy of the fixed cell, eV": 0.01, "atoms around the guest (x y z from it, Å)": "N 0.00 2.18 -0.07; N 0.00 -2.18 -0.07; N 2.18 0.00 0.07; N -2.18 0.00 0.07; N 0.00 0.00 2.25; N 0.00 0.00 -2.25; Al 2.03 2.03 0.00; Al 2.03 -2.03 0.00; Al -2.03 -2.03 0.00; Al -2.03 2.03 0.00; Al -2.04 0.00 2.05; Al 2.04 0.00 2.05; Al 0.00 2.04 -2.04; Al 0.00 -2.04 -2.04; Ti 0.00 2.08 2.11; Ti 0.00 -2.08 2.11; Ti -2.08 0.00 -2.11; Ti 2.08 0.00 -2.12"}}, "on the Al site": {"solution energy, eV": {"against pure Al": {"r²SCAN": 1.34, "PBEsol": 1.8, "RPBE": 1.54, "optB86b-vdW": 1.61}}, "agreement": "r²SCAN, PBEsol, RPBE and optB86b-vdW put it from 1.34 to 1.80 eV, a spread of 34% of r²SCAN's value.", "in r²SCAN": {"guest's nearest atoms' distances, Å": {"N": [2.15, 2.15, 2.22, 2.22, 2.22, 2.22]}, "guest's Bader charge, e": 0.81, "guest's Bader volume, Å³": 5.6, "guest's moment, μB": 0.0, "relaxation volume, Å³": 3.9, "those distances in the perfect crystal, Å": {"N": [1.98, 1.98, 2.08, 2.08, 2.08, 2.08]}, "guest's distance from the site, Å": 0.0, "largest move of a host atom, Å": 0.17, "strain energy of the fixed cell, eV": 0.01, "atoms around the guest (x y z from it, Å)": "N 0.00 0.00 -2.15; N 0.00 0.00 2.15; N 2.22 0.00 -0.09; N -2.22 0.00 -0.09; N 0.00 2.22 0.09; N 0.00 -2.22 0.09; Ti 2.06 0.00 2.04; Ti -2.06 0.00 2.04; Al 2.05 0.00 -2.06; Al -2.05 0.00 -2.06; Al 0.00 2.05 2.06; Al 0.00 -2.05 2.06; Ti 0.00 2.06 -2.06; Ti 2.06 -2.06 0.01; Ti 0.00 -2.06 -2.06; Ti 2.06 2.06 0.01; Ti -2.06 2.06 0.01; Ti -2.06 -2.06 0.01"}}, "added, as an interstitial": {"solution energy, eV": {"r²SCAN": 9.32, "PBEsol": 9.41, "RPBE": 8.98, "optB86b-vdW": 9.11}, "agreement": "r²SCAN, PBEsol, RPBE and optB86b-vdW put it from 8.98 to 9.41 eV, a spread of 5% of r²SCAN's value.", "in r²SCAN": {"form": "The guest is on a site of Al, 0.38 Å from its centre. An atom of Al (2.1 Å from the guest) lies off the sites, 1.79 Å from an atom of N.", "guest's nearest atoms' distances, Å": {"N": [2.03, 2.06, 2.08, 2.33, 2.41, 2.47], "Al": [2.07], "Ti": [2.63]}, "guest's Bader charge, e": 0.78, "guest's Bader volume, Å³": 5.4, "guest's moment, μB": 0.0, "relaxation volume, Å³": 21.4, "atoms around the guest (x y z from it, Å)": "N -0.23 -0.25 -2.00; N 2.05 -0.25 0.09; Al -1.21 -1.19 1.19; N -0.23 2.04 0.30; N -0.27 -0.16 2.30; N -2.39 -0.30 0.12; N -0.25 -2.44 0.33; Ti 1.86 1.84 0.20; Ti -0.22 1.86 -1.91; Al 1.87 -0.24 -1.90; Ti 1.88 -0.23 2.24; Al -0.21 1.86 2.26; Ti -2.27 1.89 0.19; Al -2.27 -0.24 -1.89; Ti 1.91 -2.28 0.18; Ti -0.21 -2.30 -1.92; N 1.85 1.83 -1.98", "strain energy of the fixed cell, eV": 0.35}}}, "notes_on_the_results": {"doubts": ["With the quicker settings r²SCAN also found a structure 0.57 eV under the lowest interstitial, in which the defect has come apart or disordered the host. It isn't counted."]}, "run_times": ["r²SCAN relaxation of the perfect supercell, in our DFT code (128 atoms): 61 s on 16 vCPUs (AMD EPYC).", "r²SCAN single points at the full cutoff, on the fine mesh with a search for lower electronic states, and on the coarse mesh, in our DFT code, 8 runs (128 to 129 atoms): 765 to 2,280 s each on 16 vCPUs (AMD EPYC, Intel Xeon).", "single points in PBEsol, RPBE, optB86b-vdW, in our DFT code, 4 runs (128 to 129 atoms): 77 to 517 s each on 8 vCPUs (AMD EPYC, AMD EPYC 9755, Intel Xeon).", "relaxations of a reference crystal or molecule in each functional, in our DFT code, 10 runs (1 to 8 atoms): 6 to 107 s each on 8 vCPUs (AMD EPYC, Intel Xeon).", "a search for single sites' forms with the learned potential PET-OMat-S 1.0, which only proposes structures, 2 runs (128 atoms): 48 to 81 s each on 4 vCPUs (AMD EPYC, Intel Xeon).", "r²SCAN relaxations of one site, in our DFT code, 2 runs (128 atoms): 48 to 146 s each on 8 vCPUs (AMD EPYC, Intel Xeon).", "a search for forms and paths with the learned potential PET-OMat-S 1.0, which only proposes structures (129 atoms): 3,214 s on 8 vCPUs (AMD EPYC).", "a stretch of the search for the lowest path, which is many r²SCAN relaxations and elastic bands, in our DFT code, 2 runs (129 atoms): 840 to 2,981 s each on 16 vCPUs (AMD EPYC)."]}